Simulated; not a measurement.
{"material": "R-3c Zr₃O(11-23) on F-43m BeTe(110)", "family": "metals on semiconductors and insulators", "design": {"substrate": "BeTe", "film": "Zr3O", "fit": 1}, "method": "One abrupt interface between two stoichiometric slabs in vacuum, at 0 K, with the film strained to the substrate. Indices are on the axes of each space group's standard setting. Each crystal was relaxed beforehand in r²SCAN+rVV10 in VASP. The learned potential PET-MAD ranked its faces and endings, and with D3 chose the arrangement, and but for magnetic metals and some other magnets set the film's thinning and inner displacements and each slab's far face, which DFT holds as they are. r²SCAN+rVV10 in our DFT code (PAW, 480 eV, dipole correction) relaxed up to 6 Å on each side of the interface, and the same atoms of each slab alone, for up to three pairs of endings. The values are those of the pair with the highest work of separation less the cost of its two cuts, which is the potential's less what the bare slabs gain in DFT. Band edges are those of the unstrained bulk crystals in HSE06, plus any spin–orbit shift from r²SCAN in VASP, lined up by the atoms' potentials in each slab's middle, and followed to the interface along any field there.", "check_against_measurements": {"summary": "The barriers were compared with published measurements on 249 pairs, whatever face was measured and with a pair's two barriers related by its measured gap, and were 0.45 eV off for electrons and 0.53 for holes (root mean square), with the largest misses on wide gaps. Their differences between two substrates under one metal beat predicting none, though for electrons only narrowly without the gaps of over 5 eV, but those between two metals on one substrate didn't: they were 0.44 eV off against 0.38, though 70% of those measured at 0.2 eV or more had the right sign. The works were compared with those of 62 pairs, mostly from liquid drops on ceramics or glass and then raised by 28% (the median by which the solid metals' calculated surface energies exceed their liquids' measured surface tensions), and were 0.76 J/m² too high on average, most of all on nitrides, SiC and diamond, and their differences were worse than predicting none (1.04 against 0.54 J/m²). The dipole is unchecked. Where two metals' barriers were calculated to differ by 0.65 eV or more, the measured difference was typically a third of that, so a ranking of metals is the calculation's, and may not hold in real contacts. The 25 electron barriers that were calculated at 0.6 eV or less, with 1.5 eV or more for holes, were 0.5 eV too low on average. About a fifth of the library was added after this comparison: most of its magnets, ordered alloys and semimetals, every crystal of over 24 atoms, and those with Pr, Nd or a noble gas. Eleven electron barriers with those metals, seven of them Cr's, were then 0.77 eV off, or 0.43 without Cr on BN, which was 2.2 eV too low. Three more were stopped unfinished.", "properties": {"electron barrier": {"bar": "missed, with an error in a change of substrate of 0.63 eV, against a bar of 0.40 and 1.31 for predicting no change", "least_change_taken_as_resolved": "0.65 eV"}, "hole barrier": {"bar": "missed, with an error in a change of substrate of 0.80 eV, against a bar of 0.40 and 1.71 for predicting no change", "least_change_taken_as_resolved": "0.8 eV"}}, "failed": {"a barrier's change between two metals on one substrate": "an error of 0.44 eV, against a bar of 0.40 and 0.38 for predicting no change", "work of separation": "an error in a change of 1.04 J/m², against a bar of 0.45 and 0.54 for predicting no change"}}, "known_limit": "Against measurements of liquid metals on crystals with a gap, this method's works of separation did worse than predicting no change. They are those of ideal, clean faces, and can be many times the measured ones, above all on diamond, SiC and nitrides. Our DFT code often warns that a k-mesh, which is shifted off Γ, lacks the crystal's symmetry. For 107 bulk crystals with that warning, the HSE06 gaps were within 0.1 eV of VASP's. Its effect on the slabs is untested.", "warnings": ["Nothing tests how far the two crystals would react in time, or whether this interface could be grown. Other faces, endings or oxygen contents can give very different values."], "substrate": {"formula": "BeTe", "space_group": "F-43m", "lattice_lengths_A": [5.645, 5.645, 5.645], "face": "(110)", "cells_in_the_ending": 1, "outer_planes_before_relaxing": "BeTe, BeTe at 2.0 Å", "on_the_relaxed_bare_face": "each element's outermost atom lies at a depth of 0.0 Å for Te and 0.6 Å for Be", "hse06_gap_eV": 2.38, "r2scan_rvv10_gap_without_spin_orbit_coupling_eV": 2.3, "spin_orbit_coupling_included": true, "bare_ionisation_energy_eV": 5.42, "bare_electron_affinity_eV": 3.03}, "film": {"formula": "Zr3O", "space_group": "R-3c", "lattice_lengths_A": [5.644, 5.644, 15.541], "face": "(11-23)", "cells_in_the_ending": 1, "outer_planes_before_relaxing": "Zr₃O, Zr₃ at 0.4 Å, O at 1.5 Å, Zr₃O at 2.5 Å", "on_the_relaxed_bare_face": "each element's outermost atom lies at a depth of 0.0 Å for Zr and 0.0 Å for O", "note": "The lattice lengths are the unstrained crystal's, and the bare levels the strained film's.", "bare_work_function_eV": 3.9}, "fit": "2 cells of Zr₃O(11-23) on 5 of BeTe(110), with [1-100] along [1-11], in 112.7 Å² and 180 atoms; the film is strained by +0.0% and −2.3% in the plane and +0.9% along its normal", "values": {"electron_barrier_eV": 1.18, "hole_barrier_eV": 1.21, "work_of_separation_J_per_m2": 1.64, "shortest_distance_across_A": 2.56, "interface_dipole_eV": -0.31}, "standard_errors": {"work_of_separation_J_per_m2": 0.03, "electron_barrier_eV": 0.02, "hole_barrier_eV": 0.02, "interface_dipole_eV": 0.07, "shortest_distance_across_A": 0.51}, "definitions": {"electron_barrier_eV": "The substrate's conduction edge less the Fermi level.", "hole_barrier_eV": "The Fermi level less the substrate's valence edge.", "work_of_separation_J_per_m2": "The energy to part the interface into two relaxed slabs, with the film still strained.", "shortest_distance_across_A": "The shortest distance between an atom of the substrate and one of the film.", "interface_dipole_eV": "How far joining raises the film's levels against the substrate's, from where a common vacuum level puts them.", "standard_errors": "Rough allowances for tied endings, a field in a slab, charge in r²SCAN's bands or a semimetal's gap on the k-mesh. They aren't statistical, and leave out the method's own error."}, "search": ["the learned potential PET-MAD, with D3's dispersion, relaxed 32 placings of 2 pairs of endings, and has a work of separation of 1.74 J/m² for this one", "BeTe ends, before relaxing and in one cell of its face, in BeTe, BeTe at 2.0 Å", "Zr₃O ends, before relaxing and in one cell of its face, in Zr₃O, Zr₃ at 0.4 Å, O at 1.5 Å, Zr₃O at 2.5 Å"], "other_endings": ["in the same DFT with Zr₃O ending in O, Zr₃O at 1.1 Å, Zr₃ at 1.4 Å, O at 2.5 Å, which ranks 0.06 J/m² behind: electron barrier 1.15 eV, hole barrier 1.24 eV, dipole −0.45 eV and work of separation 1.57 J/m², with a bare work function of 3.72 eV for Zr₃O and O–Be nearest across (its joined cell's furthest atom, of Be, moved 1.29 Å; less sure, for a rearranged joined cell)", "another pair of endings ties with the first, in this ranking or in the potential's alone, so its values could have come first"], "bonding": "shortest distance across 2.56 Å (Zr–Be, the film's atom first); contacts within 1.17 times their covalent radii and 0.7 Å of both atoms' shortest: Zr–Be 10.7 per nm² at 2.56–3.12 Å, Zr–Te 11.5 per nm² at 2.78–3.17 Å", "structure": {"cell_A": [[-7.983, 5.645, 0.0], [-3.992, -11.29, 0.0], [0.0, 0.0, 44.8]], "symbols": "Be Te Be Te Be Te Be Te Be Te Be Te Be Te Be Te Be Te Be Te Be Te Be Te Be Te Be Te Be Te Be Te Be Te Be Te Be Te Be Te Be Te Be Te Be Te Be Te Be Te Be Te Be Te Be Te Be Te Be Te Be Te Be Te Be Te Be Te Be Te Be Te Be Te Be Te Be Te Be Te Be Te Be Te Be Te Be Te Be Te Be Te Be Te Be Te Be Te Be Te O Zr Zr Zr O Zr Zr Zr O Zr Zr Zr O Zr Zr Zr O Zr Zr Zr O Zr Zr Zr O Zr Zr Zr O Zr Zr Zr O Zr Zr Zr O Zr Zr Zr O Zr Zr Zr O Zr Zr Zr O Zr Zr Zr O Zr Zr Zr O Zr Zr Zr O Zr Zr Zr O Zr Zr Zr O Zr Zr Zr O Zr Zr Zr O Zr Zr Zr", "substrate_atoms": 100, "positions_from_the_learned_potential_A": [[-5.98, -3.23, 7.33], [-7.98, -4.34, 6.69], [-7.98, -5.63, 8.77], [-5.98, -1.41, 8.85], [-5.99, -2.83, 10.84], [-7.98, -4.25, 10.82], [-7.98, -5.64, 12.81], [-5.99, -1.41, 12.81], [-5.99, -2.82, 14.81], [-7.98, -4.23, 14.81], [-7.98, -5.64, 16.81], [-5.99, -1.41, 16.81], [-5.99, -2.82, 18.8], [-7.98, -4.23, 18.8], [-7.98, -5.63, 20.78], [-6.01, -1.38, 20.78], [-5.98, -2.74, 22.73], [-7.93, -4.15, 22.76], [-7.51, -5.54, 24.72], [-6.09, -1.61, 25.0], [-5.98, 2.41, 7.33], [-7.98, 1.3, 6.69], [-7.98, 0.01, 8.77], [-9.98, -7.05, 8.85], [-5.99, 2.81, 10.84], [-7.98, 1.4, 10.82], [-7.98, -0.0, 12.81], [-9.98, -7.06, 12.81], [-5.99, 2.82, 14.81], [-7.98, 1.41, 14.81], [-7.98, 0.0, 16.81], [-5.99, 4.23, 16.81], [-5.99, 2.82, 18.8], [-7.98, 1.41, 18.8], [-7.99, 0.05, 20.83], [-9.96, -7.06, 20.78], [-5.98, 2.84, 22.74], [-8.01, 1.44, 22.93], [-8.57, 0.42, 25.15], [-9.73, -6.9, 24.69], [-1.99, -3.23, 7.33], [-3.99, -4.34, 6.69], [-3.99, -5.63, 8.77], [-1.99, -1.41, 8.85], [-1.99, -2.83, 10.84], [-3.99, -4.25, 10.82], [-3.99, -5.64, 12.81], [-2.0, -1.41, 12.81], [-2.0, -2.82, 14.81], [-3.99, -4.23, 14.81], [-3.99, -5.64, 16.81], [-2.0, -1.41, 16.81], [-2.0, -2.82, 18.8], [-3.99, -4.23, 18.8], [-4.0, -5.6, 20.82], [-2.0, -1.42, 20.8], [-2.01, -2.81, 22.79], [-4.04, -4.19, 22.86], [-4.42, -5.66, 24.85], [-1.98, -1.21, 24.76], [-5.98, -8.88, 7.33], [-3.99, 1.3, 6.69], [-3.99, 0.01, 8.77], [-5.98, -7.05, 8.85], [-5.99, -8.48, 10.84], [-3.99, 1.4, 10.82], [-3.99, -0.0, 12.81], [-5.99, -7.06, 12.81], [-5.99, -8.47, 14.81], [-3.99, 1.41, 14.81], [-3.99, -0.0, 16.81], [-5.99, -7.06, 16.81], [-5.99, -8.47, 18.8], [-3.99, 1.41, 18.8], [-4.02, -0.04, 20.74], [-5.98, -7.04, 20.72], [-5.97, -8.71, 22.45], [-4.06, 1.35, 22.73], [-4.03, 0.34, 24.91], [-6.02, -7.35, 24.33], [-9.97, -3.23, 7.33], [-3.99, -9.99, 6.69], [-3.99, -11.28, 8.77], [-9.98, -1.41, 8.85], [-9.98, -2.83, 10.84], [-3.99, -9.89, 10.82], [0.0, 0.0, 12.81], [-9.98, -1.41, 12.81], [-9.98, -2.82, 14.81], [-3.99, -9.88, 14.81], [-7.98, 5.64, 16.81], [-9.98, -1.41, 16.81], [-9.98, -2.82, 18.8], [-3.99, -9.88, 18.8], [-7.96, 5.6, 20.75], [-9.99, -1.36, 20.79], [-9.98, -2.84, 22.66], [-3.92, -9.95, 22.75], [-11.66, -5.39, 24.98], [-10.1, -1.4, 24.75], [-6.05, 1.74, 38.11], [-7.54, 5.26, 37.17], [-4.84, 3.21, 37.29], [-2.2, 1.48, 37.13], [-4.66, -2.02, 37.26], [-5.15, 0.18, 37.04], [-7.72, 2.08, 36.9], [-2.48, -1.63, 36.83], [-1.31, -0.03, 35.81], [-4.81, -2.1, 34.83], [-2.1, -4.05, 34.82], [-7.42, -0.25, 34.81], [-7.88, 1.95, 34.61], [-8.34, 4.14, 34.44], [-2.98, 0.36, 34.37], [-5.69, 2.29, 34.38], [-8.51, -7.39, 33.37], [-8.06, 1.77, 32.34], [-5.33, -0.15, 32.34], [-2.69, -2.0, 32.28], [-3.14, 0.2, 32.12], [-3.58, 2.4, 31.95], [-6.2, 4.28, 31.88], [-0.94, 0.54, 31.89], [-1.75, -3.5, 30.88], [-3.28, 0.04, 29.88], [-8.59, 3.76, 29.84], [-5.92, 1.87, 29.77], [-6.39, 4.08, 29.62], [-8.77, 0.65, 29.48], [-3.43, -3.15, 29.39], [-6.12, -1.23, 29.4], [-4.9, 0.38, 28.39], [-6.54, 3.86, 27.39], [-3.73, 2.01, 27.4], [-1.13, 0.19, 27.35], [-5.58, -8.87, 27.23], [-3.93, -1.13, 27.06], [-6.52, 0.74, 26.88], [-1.27, -3.09, 26.98], [-8.05, -3.9, 38.11], [-9.54, -0.38, 37.17], [-6.83, -2.44, 37.29], [-4.2, -4.17, 37.13], [-6.66, -7.66, 37.26], [-7.15, -5.46, 37.04], [-9.71, -3.56, 36.9], [-4.47, -7.27, 36.83], [-3.3, -5.67, 35.81], [-6.81, -7.75, 34.83], [-4.1, -9.7, 34.82], [-9.42, -5.9, 34.81], [-9.88, -3.7, 34.61], [-10.34, -1.5, 34.44], [-4.98, -5.28, 34.37], [-7.68, -3.35, 34.38], [-6.51, -1.75, 33.37], [-10.05, -3.87, 32.34], [-7.33, -5.79, 32.34], [-4.69, -7.65, 32.28], [-5.13, -5.44, 32.12], [-5.58, -3.24, 31.95], [-8.19, -1.37, 31.88], [-2.93, -5.1, 31.89], [-3.73, -9.13, 30.87], [-5.3, -5.58, 29.84], [-10.55, -1.89, 29.76], [-7.89, -3.72, 29.7], [-8.36, -1.53, 29.52], [-10.79, -5.0, 29.47], [-5.42, -8.74, 29.44], [-8.17, -6.83, 29.38], [-6.98, -5.2, 28.34], [-8.38, -1.63, 27.22], [-5.77, -3.66, 27.16], [-3.15, -5.46, 27.23], [-3.53, -3.29, 27.16], [-6.02, -6.67, 27.03], [-8.86, -4.91, 26.96], [-3.45, -8.58, 26.9]], "relaxed_positions_A": [[-5.98, -3.23, 7.33], [-7.98, -4.34, 6.69], [-7.98, -5.63, 8.77], [-5.98, -1.41, 8.85], [-5.99, -2.83, 10.84], [-7.98, -4.25, 10.82], [-7.98, -5.64, 12.81], [-5.99, -1.41, 12.81], [-5.99, -2.82, 14.81], [-7.98, -4.23, 14.81], [-7.98, -5.64, 16.81], [-5.99, -1.41, 16.81], [-5.99, -2.82, 18.8], [-7.98, -4.23, 18.8], [-7.99, -5.64, 20.8], [-6.01, -1.39, 20.8], [-5.99, -2.78, 22.78], [-7.95, -4.18, 22.78], [-7.58, -5.58, 24.75], [-6.11, -1.68, 25.04], [-5.98, 2.41, 7.33], [-7.98, 1.3, 6.69], [-7.98, 0.01, 8.77], [-9.98, -7.05, 8.85], [-5.99, 2.81, 10.84], [-7.98, 1.4, 10.82], [-7.98, 0.0, 12.81], [-9.98, -7.06, 12.81], [-5.99, 2.82, 14.81], [-7.98, 1.41, 14.81], [-7.98, 0.0, 16.81], [-5.99, 4.23, 16.81], [-5.99, 2.82, 18.8], [-7.98, 1.41, 18.8], [-7.99, 0.05, 20.86], [-9.97, -7.07, 20.79], [-6.0, 2.84, 22.79], [-8.01, 1.41, 22.95], [-8.85, 0.59, 25.21], [-9.82, -6.86, 24.7], [-1.99, -3.23, 7.33], [-3.99, -4.34, 6.69], [-3.99, -5.63, 8.77], [-1.99, -1.41, 8.85], [-1.99, -2.83, 10.84], [-3.99, -4.25, 10.82], [-3.99, -5.64, 12.81], [-2.0, -1.41, 12.81], [-2.0, -2.82, 14.81], [-3.99, -4.23, 14.81], [-3.99, -5.64, 16.81], [-2.0, -1.41, 16.81], [-2.0, -2.82, 18.8], [-3.99, -4.23, 18.8], [-4.0, -5.6, 20.83], [-2.0, -1.43, 20.81], [-2.0, -2.81, 22.83], [-4.02, -4.2, 22.86], [-4.33, -5.67, 24.86], [-1.95, -1.22, 24.8], [-5.98, -8.88, 7.33], [-3.99, 1.3, 6.69], [-3.99, 0.01, 8.77], [-5.98, -7.05, 8.85], [-5.99, -8.48, 10.84], [-3.99, 1.4, 10.82], [-3.99, 0.0, 12.81], [-5.99, -7.06, 12.81], [-5.99, -8.47, 14.81], [-3.99, 1.41, 14.81], [-3.99, 0.0, 16.81], [-5.99, -7.06, 16.81], [-5.99, -8.47, 18.8], [-3.99, 1.41, 18.8], [-4.02, -0.04, 20.77], [-5.99, -7.04, 20.71], [-5.99, -8.68, 22.47], [-4.07, 1.36, 22.77], [-4.02, 0.3, 24.95], [-6.02, -7.3, 24.34], [-9.97, -3.23, 7.33], [-3.99, -9.99, 6.69], [-3.99, -11.28, 8.77], [-9.98, -1.41, 8.85], [-9.98, -2.83, 10.84], [-3.99, -9.89, 10.82], [0.0, 0.0, 12.81], [-9.98, -1.41, 12.81], [-9.98, -2.82, 14.81], [-3.99, -9.88, 14.81], [-7.98, 5.64, 16.81], [-9.98, -1.41, 16.81], [-9.98, -2.82, 18.8], [-3.99, -9.88, 18.8], [-7.97, 5.6, 20.77], [-9.98, -1.36, 20.79], [-9.98, -2.85, 22.68], [-3.95, -9.92, 22.73], [-11.72, -5.32, 24.98], [-10.09, -1.49, 24.79], [-6.02, 1.76, 38.15], [-7.51, 5.28, 37.21], [-4.81, 3.22, 37.33], [-2.17, 1.49, 37.17], [-4.63, -2.0, 37.3], [-5.12, 0.2, 37.07], [-7.69, 2.1, 36.94], [-2.45, -1.61, 36.87], [-1.28, -0.01, 35.85], [-4.78, -2.09, 34.87], [-2.07, -4.04, 34.86], [-7.39, -0.24, 34.85], [-7.85, 1.97, 34.65], [-8.31, 4.16, 34.48], [-2.95, 0.38, 34.41], [-5.65, 2.31, 34.42], [-8.48, -7.37, 33.4], [-8.03, 1.79, 32.38], [-5.3, -0.13, 32.38], [-2.66, -1.99, 32.32], [-3.1, 0.22, 32.15], [-3.55, 2.42, 31.99], [-6.17, 4.29, 31.92], [-0.91, 0.56, 31.92], [-1.72, -3.5, 30.93], [-3.24, 0.05, 29.91], [-8.54, 3.76, 29.89], [-5.87, 1.87, 29.8], [-6.35, 4.08, 29.68], [-8.71, 0.67, 29.52], [-3.38, -3.13, 29.44], [-6.11, -1.22, 29.42], [-4.86, 0.4, 28.39], [-6.5, 3.77, 27.43], [-3.71, 1.99, 27.42], [-1.08, 0.17, 27.42], [-5.55, -8.87, 27.26], [-3.95, -1.14, 27.07], [-6.52, 0.73, 26.87], [-1.26, -3.13, 27.08], [-8.02, -3.89, 38.15], [-9.51, -0.37, 37.21], [-6.8, -2.42, 37.33], [-4.17, -4.15, 37.17], [-6.63, -7.65, 37.3], [-7.12, -5.44, 37.07], [-9.68, -3.55, 36.94], [-4.44, -7.25, 36.87], [-3.27, -5.65, 35.85], [-6.78, -7.73, 34.87], [-4.07, -9.68, 34.86], [-9.39, -5.88, 34.85], [-9.85, -3.68, 34.65], [-10.31, -1.48, 34.48], [-4.95, -5.27, 34.41], [-7.65, -3.34, 34.42], [-6.48, -1.73, 33.4], [-10.02, -3.85, 32.38], [-7.3, -5.78, 32.38], [-4.66, -7.63, 32.32], [-5.1, -5.43, 32.15], [-5.55, -3.23, 31.99], [-8.16, -1.35, 31.92], [-2.9, -5.09, 31.92], [-3.71, -9.11, 30.9], [-5.27, -5.57, 29.88], [-10.53, -1.87, 29.83], [-7.87, -3.71, 29.74], [-8.33, -1.53, 29.57], [-10.74, -5.0, 29.5], [-5.4, -8.73, 29.46], [-8.14, -6.82, 29.42], [-6.96, -5.18, 28.34], [-8.38, -1.68, 27.26], [-5.73, -3.66, 27.24], [-3.1, -5.46, 27.21], [-3.52, -3.28, 27.24], [-5.99, -6.65, 27.05], [-8.85, -4.92, 27.0], [-3.45, -8.58, 26.96]], "largest_force_eV_per_A": 0.062}, "run_times": ["structure search with the learned potential PET-MAD and D3 (180 atoms): 447 s on 16 vCPUs (AMD EPYC).", "r²SCAN+rVV10 potentials and edges of a bulk crystal in our DFT code (2 atoms): 4 s on 16 vCPUs (AMD EPYC).", "HSE06 band edges of a bulk crystal in our DFT code (2 atoms): 6 s on 16 vCPUs (Intel Xeon).", "r²SCAN+rVV10 relaxation of a slab in our DFT code, 5 runs (80 to 180 atoms): 46 to 510 s each on 16 vCPUs (AMD EPYC, Intel Xeon).", "r²SCAN+rVV10 single point of a slab in our DFT code, 2 runs (180 atoms): 377 to 521 s each on 60 vCPUs (Intel Xeon).", "r²SCAN+rVV10 single point of a slab in our DFT code, 3 runs (80 to 100 atoms): 99 to 160 s each on 16 vCPUs (AMD EPYC)."]}